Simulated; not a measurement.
{"property": "nucleation of a metal on a surface: a small cluster, flat against heaped", "metal": "Fe", "atoms": 3, "substrate": "bare rutile TiO₂(110)", "series": ["Fe clusters on bare rutile TiO₂(110), by the number of atoms", "Clusters of 3 atoms on bare rutile TiO₂(110), by the metal", "Clusters of 3 Fe atoms, by the substrate"], "slab": "The slab was cut from the bulk crystal, with 3 trilayers, of which the lowest is held. Its back has split water, which stands in for the crystal below. Its cell has 126 atoms. Binding on this face swings with the number of layers. The slab's highest filled level lies in its lower half, about 0.3 eV inside the upper half's gap.", "method": "Plane-wave PAW DFT, with a dipole correction, a 2×2 k-mesh and 0.03 eV of Gaussian smearing, from which the energies are extrapolated to none. r²SCAN+rVV10 (cutoff 570 eV) chose the structures. PBEsol (510 eV) and rev-vdW-DF2 (510 eV) relaxed those again wherever they give a value, with no wider search. All are on r²SCAN+rVV10's lattice. In the DFT code each final energy had a search for lower electronic states with collinear spins, which doesn't try every magnetic order. There is no spin–orbit, zero-point or thermal term, and no vibrations were calculated. The free atom is in each method's lowest state, which needn't be the real atom's.", "search": "The learned potentials PET-MAD-S v1.6.0 and PET-OMat-S v1.0.0 (with D3) and a third one relaxed 370 random, grown and altered starts, and any that split or came within 4.3 Å of its periodic image was dropped. r²SCAN+rVV10 at 450 eV on a 1×1 k-mesh shifted off Γ began to relax 19 of their low structures, and went on with 8, of which 3 had the full settings. A potential also chose some of the relaxations' steps, but every structure here ends on DFT's own forces (at most 0.06 eV/Å, or 0.08 in the other relaxed methods).", "definitions": "A cluster is heaped if an atom sits on top of others, or stands over 1.2 Å above one and clearly further from the slab, so an upright one counts. Any other is called flat, and can be tilted, puckered or even three-dimensional. Either may be a saddle. One under which a bond of the slab has parted counts apart, as reacted. Reactions, alloying and defects weren't searched for. But for their difference, the energies are of the lower of flat and heaped, and a positive binding is a gain.", "known_errors": "This method missed our own marks against measurements. In r²SCAN+rVV10, dimers' binding on metals had a median error of 47% (0.09 eV; always guessing the measured median gives 34%), too strong in 6 of 14, with the right sign in 10 of 11 changes over 0.1 eV. Lone atoms' binding, nearly all on metals, had a median error of 26% (0.53 eV; always guessing the measured median gives 15%), too strong in 21 of 26, with the right sign in 48 of 62 changes over 0.1 eV. Whether the flat cluster of six is the lower gave the observed wetting in 50 of 59 pairs, and wrongly said 'wets' in 9 and 'does not wet' in 0, while guessing that metals alone are wetted gets 50. No nitride, silica or passivated face was among these. A search of twice the effort from another seed, on 25 random pairs of this sort, ended over 0.1 eV lower for 8 of 129 structures and as much higher for 1 (by at most 1.2 eV, or 11% of that one's binding against free atoms). It found 6 forms that the first hadn't, and missed 3. With a denser mesh (and a metal one layer thicker) or a wider sheet, the binding per atom of 12 clusters of four against free atoms moved by at most 0.09 eV (2%). Heaped less flat moved by at most 0.11 eV (10% of its mean size), but for one case whose new search missed the lowest heap, by 2.0 eV.", "doubts": ["Some of these results are doubtful; see the notes after them."], "energies_eV": {"heaped less flat, for the whole cluster (positive if flat is lower)": {"r²SCAN+rVV10": 0.77, "PBEsol": 0.62, "rev-vdW-DF2": 0.43}, "binding per atom, against lone adatoms": {"r²SCAN+rVV10": 0.39, "PBEsol": 0.33, "rev-vdW-DF2": 0.33}, "binding of the last atom, against a lone adatom": {"r²SCAN+rVV10": 0.58, "PBEsol": 0.88, "rev-vdW-DF2": 0.83}, "energy per atom over the bulk metal": {"r²SCAN+rVV10": 1.67, "PBEsol": 1.97, "rev-vdW-DF2": 1.82}, "binding per atom, against free atoms": {"r²SCAN+rVV10": 3.22, "PBEsol": 3.69, "rev-vdW-DF2": 3.22}}, "agreement_on_the_sign": {"heaped less flat, for the whole cluster (positive if flat is lower)": "all 3 methods agree", "binding per atom, against lone adatoms": "all 3 methods agree"}, "structures_in_r²SCAN+rVV10": {"surface_cell_ang": [[10.97, 0.0], [3.31, 10.46]], "flat": {"shape": "planar", "raised_atoms": 0, "distances_between_neighbours_ang": [2.35, 2.55, 2.61], "each_atom's_nearest_in_the_slab_ang": ["O 2.02, O 2.02", "O 1.99, O 2.04", "O 2.03, O 2.17"], "heights_over_the_clean_slab's_highest_atom_but_H_ang": [0.79, 0.5, 0.67], "largest_move_of_a_slab_atom_but_H_ang": 0.37, "bader_charge_e": 1.73, "atoms'_Hirshfeld_moments_muB": [3.3, 3.2, 3.2], "moment_of_the_cell_muB": 8.5, "work_function_eV": 4.16, "binding_within_the_cluster_lifted_off_and_frozen_eV": 3.94, "binding_of_that_frozen_cluster_to_the_slab_eV": 5.71, "distance_to_its_periodic_image_ang": 8.6, "atoms_from_its_middle_ang": ["Fe 1.40 0.18 0.14", "Fe -0.39 -1.32 -0.15", "Fe -1.02 1.14 0.02"], "nearest_slab_atoms_ang": ["O -0.29 -1.13 -2.13", "O 1.91 -1.61 -0.65", "O 2.19 0.79 -1.63", "O -1.81 0.91 -1.84", "O -0.37 -3.30 -0.65", "O -1.59 3.14 -0.60", "Ti 0.21 0.77 -2.00", "Ti 0.94 -2.76 -2.04", "Ti -2.28 -0.94 -2.07", "Ti 3.36 -0.96 -1.77", "O 0.70 2.75 -1.89", "Ti -2.99 2.56 -1.81", "O 4.46 -0.07 -0.62", "O -4.09 1.66 -0.65", "O -2.72 -2.81 -1.77"]}, "heaped": {"shape": "planar", "raised_atoms": 1, "distances_between_neighbours_ang": [2.28, 2.28, 2.66], "each_atom's_nearest_in_the_slab_ang": ["O 1.99, O 1.99", "O 3.87", "O 1.99, O 1.99"], "heights_over_the_clean_slab's_highest_atom_but_H_ang": [0.65, 2.43, 0.65], "largest_move_of_a_slab_atom_but_H_ang": 0.24, "bader_charge_e": 1.31, "atoms'_Hirshfeld_moments_muB": [3.1, 3.2, 3.1], "moment_of_the_cell_muB": 8.9, "work_function_eV": 3.95, "binding_within_the_cluster_lifted_off_and_frozen_eV": 4.12, "binding_of_that_frozen_cluster_to_the_slab_eV": 4.77, "distance_to_its_periodic_image_ang": 9.6, "atoms_from_its_middle_ang": ["Fe 0.65 -1.17 -0.59", "Fe 0.28 0.20 1.18", "Fe -0.93 0.97 -0.59"], "nearest_slab_atoms_ang": ["O -0.39 1.27 -2.48", "O 1.09 -0.75 -2.48", "O 0.94 -3.04 -1.22", "O -2.62 1.82 -1.22", "Ti -0.95 -0.69 -2.60", "O 3.33 -1.48 -1.27", "O -0.41 3.62 -1.27", "Ti 2.33 -2.42 -2.51", "Ti -1.61 2.96 -2.51", "O -2.87 -0.57 -2.40", "O -1.41 -2.56 -2.41", "Ti 1.53 1.12 -2.69"]}}, "lone_adatom": {"binding_against_the_free_atom_eV": {"r²SCAN+rVV10": 2.83, "PBEsol": 3.36, "rev-vdW-DF2": 2.89}, "in_r²SCAN+rVV10": {"each_atom's_nearest_in_the_slab_ang": ["O 1.81, O 1.81"], "heights_over_the_clean_slab's_highest_atom_but_H_ang": [0.96], "largest_move_of_a_slab_atom_but_H_ang": 0.32, "bader_charge_e": 1.03, "atoms'_Hirshfeld_moments_muB": [3.1], "moment_of_the_cell_muB": 2.5, "work_function_eV": 4.22}}, "free_atom's_unpaired_electrons": {"r²SCAN+rVV10": 4.0, "PBEsol": 4.0, "rev-vdW-DF2": 4.0, "HSE06+D3(BJ)": 4.0}, "bulk_metal_cohesive_energy_eV": {"r²SCAN+rVV10": 4.88, "PBEsol": 5.66, "rev-vdW-DF2": 5.03}, "clean_slab_in_r²SCAN+rVV10": {"band_edges_from_the_vacuum_on_a_2x2_mesh_through_Gamma_eV": [-7.53, -5.3]}, "other_runs": "Those of the lone adatom, the clean slab and the other references are in this pair's record of two atoms, and each smaller cluster's in its own.", "notes_on_the_results": {"doubts": ["The program questioned the state or energy of the lone adatom in HSE06+D3(BJ) (changed_filling, excitonic_instability) and the flat cluster of 2 in HSE06+D3(BJ) (dispersion_reference_change)."]}, "run_times": ["relaxations with a learned potential, and not DFT, 4 runs (129 atoms): 2 to 23 s each on one shared H100.", "search for a cluster's structures on the learned potential PET-MAD-S v1.6.0 (129 atoms): 903 s on 8 vCPUs (AMD EPYC).", "search for a cluster's structures on the learned potential PET-OMat-S v1.0.0 (129 atoms): 606 s on 8 vCPUs (AMD EPYC).", "r²SCAN+rVV10 points of a first look at a cluster, in the DFT code, 10 runs (129 atoms): 12 to 18 s each on one H100.", "r²SCAN+rVV10 points of a first look at a cluster (first steps chosen on PET-MAD-S v1.6.0, corrected to them), in the DFT code, 6 runs (129 atoms): 24 to 39 s each on one H100.", "r²SCAN+rVV10 points of a first look at a cluster (first steps chosen on PET-OMat-S v1.0.0, corrected to them), in the DFT code, 3 runs (129 atoms): 23 to 33 s each on one H100.", "r²SCAN+rVV10 points that relax a cluster (first steps chosen on PET-MAD-S v1.6.0, corrected to them), in the DFT code, 4 runs (129 atoms): 50 to 89 s each on one H100.", "r²SCAN+rVV10 points that relax a cluster, in the DFT code, 4 runs (129 atoms): 35 to 46 s each on one H100.", "r²SCAN+rVV10 points that relax a cluster, with the search for lower states (first steps chosen on PET-MAD-S v1.6.0, corrected to them), in the DFT code, 2 runs (129 atoms): 75 to 111 s each on one H100.", "r²SCAN+rVV10 points that relax a cluster, with the search for lower states, in the DFT code (129 atoms): 101 s on one H100.", "PBEsol points that relax a cluster, with the search for lower states (first steps chosen on PET-MAD-S v1.6.0, corrected to them), in the DFT code (129 atoms): 70 s on one H100.", "rev-vdW-DF2 points that relax a cluster, with the search for lower states (first steps chosen on PET-MAD-S v1.6.0, corrected to them), in the DFT code (129 atoms): 84 s on one H100.", "r²SCAN+rVV10 single points of a cluster lifted off its slab, with the search for lower states, in the DFT code, 2 runs (3 atoms): 21 to 22 s each on one H100.", "PBEsol points that relax a cluster, with the search for lower states, in the DFT code (129 atoms): 45 s on one H100.", "rev-vdW-DF2 points that relax a cluster, with the search for lower states, in the DFT code (129 atoms): 71 s on one H100."]}